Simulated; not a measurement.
{"formula": "FrTlCl3", "space_group": "Fm-3m", "property": "effective masses", "method": {"name": "r²SCAN+rVV10 without spin–orbit coupling or phonons, as the bare bands' conductivity masses, averaged over each edge's carriers at 300 K", "program": "The DFT code and BoltzTraP2 26.3.1", "known_error": "In our tests against HSE06 with spin–orbit coupling, r²SCAN's mean masses were 8% off for the electrons of 12 semiconductors and 13% off for the holes of nine, which were mostly too light."}, "notes": ["The distance to the next band is the least at one k-point, among the states within 0.1 eV of the edge.", "Spin–orbit coupling on its heavy atoms can change the masses markedly.", "The remaining notes are on the crystal's structure and ground state.", "Nearly all the compounds of Fr from which the hull is built are copies of like elements' compounds, so a missing competing phase is likelier than usual.", "The gap of a halide in r²SCAN+rVV10 is typically 25 to 35% too narrow, by our tests."], "values": {"electron_mass_mₑ": 0.31, "electron_density_of_states_mass_mₑ": 0.85, "effective_density_of_conduction_states_at_300_K_per_cm3": 2e+19, "conduction_bottom_at": "L", "distance_to_the_next_conduction_band_eV": 4.18, "hole_mass_mₑ": 0.61, "hole_density_of_states_mass_mₑ": 3.5, "effective_density_of_valence_states_at_300_K_per_cm3": 1.7e+20, "valence_top_at": "X", "distance_to_the_next_valence_band_eV": 1.52}, "structure": {"cell": {"a": 11.085}, "sites": [["Fr", "8c", 0.25, 0.25, 0.25], ["Tl", "4a", 0, 0, 0], ["Tl", "4b", 0.5, 0.5, 0.5], ["Cl", "24e", 0.2344, 0, 0]], "relaxed_in": "r²SCAN+rVV10", "starting_structure": "a guess, made by putting other elements into another crystal's structure, with its cell estimated from like compounds, by learned potentials and a fit to DFT's volumes"}, "ground_state": {"method": "r²SCAN+rVV10", "program": "dft", "energy_above_hull_meV_per_atom": 5, "magnetic_order": "none"}, "run_times": {"this_property": ["r²SCAN+rVV10 single point with band energies (10 atoms, 3×3×3 k-mesh, bands at 16 k-points): 26 s on 4 vCPUs (Intel Xeon).", "r²SCAN+rVV10 single point with band energies, 5 runs (10 atoms, 3×3×3 k-mesh): from 13 s (bands at 76 k-points) to 42 s (bands at 193 k-points) on 16 vCPUs (Intel Xeon), summing to 2.8 min.", "BoltzTraP2, band interpolation and Boltzmann transport (10 atoms, 2 bands, 500 irreducible k-points): 10 s on 4 vCPUs (AMD EPYC).", "Together these used 47 vCPU-minutes."]}}